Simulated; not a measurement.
{"formula": "Y3Pt4Al2", "space_group": "C2/m", "property": "Bader charges", "method": {"name": "r²SCAN, with Bader's analysis of the density", "program": "our DFT code", "known_error": "In our tests on over 100 crystals, our DFT code's and VASP's mean charges of an element differed by 0.01 e in the median, and by about 0.3 e at most, in perchlorates, where our DFT code's match a calculation with all the electrons."}, "notes": ["Sites are numbered by element in the order of the structure's list, and are given only where an element's atoms differ by 0.05 e or more.", "A Bader charge is not an oxidation state: in a salt it's usually smaller, and in an alloy it also counts how the atoms share the space.", "Our own script averages the atoms' charges, and gives any maximum of the density on a bond between two like atoms of a non-metal or metalloid to those atoms.", "Electrons between the atoms, as in an electride, count as an atom's unless the density has a maximum there.", "The values leave out spin–orbit coupling."], "values": {"mean_charges_e": {"Y": 1.77, "Pt": -2.19, "Al": 1.72}, "charges_of_unlike_sites_e": {"Y1": 1.85, "Y2": 1.73}, "mean_basin_volumes_Å3": {"Y": 15.5, "Pt": 29.7, "Al": 8.9}}, "structure": {"cell": {"a": 10.142, "b": 4.19, "c": 8.696, "beta": 97.52}, "sites": [["Y", "2a", 0, 0, 0], ["Y", "4i", 0.3794, 0, 0.6153], ["Pt", "4i", 0.0909, 0, 0.6339], ["Pt", "4i", 0.2882, 0, 0.908], ["Al", "4i", 0.321, 0, 0.2075]], "relaxed_in": "r²SCAN", "starting_structure": "a guess, made by putting other elements into a known structure and scaling its cell"}, "ground_state": {"method": "r²SCAN", "program": "our DFT code", "energy_above_hull_meV_per_atom": 62, "magnetic_order": "none"}, "run_times": {"this_property": ["Our DFT code, r²SCAN single point with Bader charges (9 atoms, 480 k-points): 12 s on 16 vCPUs (AMD EPYC)."]}}